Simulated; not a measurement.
{"material": "Cccm SrGa₂Te₄(010) on P-3m1 La₂O₂S(0001)", "family": "junctions of semiconductors and insulators", "design": {"substrate": "La2O2S", "film": "SrGa2Te4", "fit": 1}, "method": "One abrupt interface between two stoichiometric slabs in vacuum, at 0 K, with the film strained to the substrate. Indices are on the axes of each space group's standard setting. Each crystal was relaxed beforehand in r²SCAN+rVV10 in VASP. The learned potential PET-MAD ranked its faces and endings, and with D3 chose the arrangement, and but for magnetic metals and some other magnets set the film's thinning and inner displacements and each slab's far face, which DFT holds as they are. r²SCAN+rVV10 in our DFT code (PAW, 480 eV, dipole correction) relaxed up to 6 Å on each side of the interface, and the same atoms of each slab alone, for up to three pairs of endings. The values are those of the pair with the highest work of separation less the cost of its two cuts, which is the potential's less what the bare slabs gain in DFT. Band edges are those of the unstrained bulk crystals in HSE06, plus any spin–orbit shift from r²SCAN in VASP, lined up by the atoms' potentials in each slab's middle, and followed to the interface along any field there.", "check_against_measurements": {"summary": "The valence offsets were compared with published measurements on 103 pairs, whatever face was measured, and the conduction offsets on 40, many of them derived from measured gaps. They were 0.91 and 0.93 eV off (root mean square). Half of the valence offsets were within 0.38 eV, but 19 missed by over 1 eV, and the worst by 3.9 eV. Sorted afterwards, those with a face that is said to be made neutral by a partly filled plane, or with a warning of a field, did no better than predicting no change, and those with a gap of over 6 eV were about 1.2 eV off. The work and the dipole are unchecked. About a fifth of the library was added after this comparison: most of its magnets, ordered alloys and semimetals, every crystal of over 24 atoms, and those with Pr, Nd or a noble gas.", "properties": {"valence offset": {"bar": "missed, with a mean error in a change of 0.92 eV, against a bar of 0.35 and 1.76 for predicting no change", "least_change_taken_as_resolved": "0.95 eV"}, "conduction offset": {"bar": "missed, with a mean error in a change of 0.70 eV, against a bar of 0.35 and 1.42 for predicting no change", "least_change_taken_as_resolved": "0.95 eV"}}}, "known_limit": "Our DFT code often warns that a k-mesh, which is shifted off Γ, lacks the crystal's symmetry. For 107 bulk crystals with that warning, the HSE06 gaps were within 0.1 eV of VASP's. Its effect on the slabs is untested.", "warnings": ["Nothing tests how far the two crystals would react in time, or whether this interface could be grown. Other faces, endings or oxygen contents can give very different values."], "caution": "Some of these results are doubtful; see the notes after them.", "substrate": {"formula": "La2O2S", "space_group": "P-3m1", "lattice_lengths_A": [4.042, 4.042, 6.931], "face": "(0001)", "cells_in_the_ending": 1, "outer_planes_before_relaxing": "O, La at 0.6 Å, S at 2.6 Å", "on_the_relaxed_bare_face": "each element's outermost atom lies at a depth of 0.0 Å for O, 0.6 Å for La and 2.5 Å for S", "hse06_gap_eV": 4.08, "r2scan_rvv10_gap_without_spin_orbit_coupling_eV": 3.34, "spin_orbit_coupling_included": true, "bare_ionisation_energy_eV": 5.58, "bare_electron_affinity_eV": 1.49}, "film": {"formula": "SrGa2Te4", "space_group": "Cccm", "lattice_lengths_A": [6.724, 11.68, 11.715], "face": "(010)", "cells_in_the_ending": 1, "outer_planes_before_relaxing": "Sr, Te₂ at 0.9 Å, Ga₄Te₄ at 2.9 Å (the cut goes through a plane of Sr₂, and leaves it partly filled, with Sr)", "on_the_relaxed_bare_face": "each element's outermost atom lies at a depth of 0.0 Å for Sr, 0.1 Å for Te and 2.0 Å for Ga", "note": "The lattice lengths are the unstrained crystal's, and the bare levels the strained film's.", "hse06_gap_eV": 0.85, "r2scan_rvv10_gap_without_spin_orbit_coupling_eV": 0.66, "spin_orbit_coupling_included": true, "bare_ionisation_energy_eV": 4.39, "bare_electron_affinity_eV": 3.55}, "fit": "1 cell of SrGa₂Te₄(010) on 6 of La₂O₂S(0001), with [100] along [1-100], in 84.9 Å² and 146 atoms; the film is strained by +4.1% and +3.5% in the plane and −2.1% along its normal", "values": {"valence_offset_eV": 1.15, "conduction_offset_eV": -2.09, "work_of_separation_J_per_m2": 0.46, "shortest_distance_across_A": 2.33, "interface_dipole_eV": -0.03, "alignment": "straddling (type I), with the lower conduction edge in SrGa₂Te₄ and the higher valence edge in SrGa₂Te₄"}, "standard_errors": {}, "definitions": {"valence_offset_eV": "The film's valence edge less the substrate's.", "conduction_offset_eV": "The film's conduction edge less the substrate's.", "work_of_separation_J_per_m2": "The energy to part the interface into two relaxed slabs, with the film still strained.", "shortest_distance_across_A": "The shortest distance between an atom of the substrate and one of the film.", "interface_dipole_eV": "How far joining raises the film's levels against the substrate's, from where a common vacuum level puts them."}, "search": ["the learned potential PET-MAD, with D3's dispersion, relaxed 32 placings, and has a work of separation of 0.52 J/m² for this one", "La₂O₂S ends, before relaxing and in one cell of its face, in O, La at 0.6 Å, S at 2.6 Å", "SrGa₂Te₄ ends, before relaxing and in one cell of its face, in Sr, Te₂ at 0.9 Å, Ga₄Te₄ at 2.9 Å (the cut goes through a plane of Sr₂, and leaves it partly filled, with Sr)"], "other_endings": [], "bonding": "shortest distance across 2.33 Å (Sr–O, the film's atom first); contacts within 1.17 times their covalent radii and 0.7 Å of both atoms' shortest: Sr–O 1.2 per nm² at 2.33 Å, Te–La 2.4 per nm² at 3.59–3.60 Å", "structure": {"cell_A": [[0.0, 7.002, 0.0], [-12.127, 0.0, 0.0], [0.0, 0.0, 56.0]], "symbols": "O La S La O O La S La O O La S La O O La S La O O La S La O O La S La O O La S La O O La S La O O La S La O O La S La O O La S La O O La S La O O La S La O O La S La O O La S La O O La S La O O La S La O O La S La O Sr Te Te Ga Ga Te Te Te Te Ga Ga Te Te Sr Sr Te Te Ga Ga Te Te Te Te Ga Ga Te Te Sr Sr Te Te Ga Ga Te Te Te Te Ga Ga Te Te Sr Sr Te Te Ga Ga Te Te Te Te Ga Ga Te Te Sr", "substrate_atoms": 90, "positions_from_the_learned_potential_A": [[-8.09, 2.33, 6.68], [-6.07, 1.16, 7.25], [-8.09, 0.0, 9.22], [-8.09, 2.33, 11.17], [-6.06, 1.17, 11.8], [-8.08, 2.33, 13.58], [-6.06, 1.17, 14.22], [-8.08, 0.0, 16.16], [-8.08, 2.33, 18.1], [-6.06, 1.17, 18.74], [-8.08, 2.33, 20.52], [-6.07, 1.18, 21.16], [-8.08, 0.01, 23.09], [-8.07, 2.35, 25.12], [-6.1, 1.21, 25.62], [-10.11, 5.83, 6.68], [-8.09, 4.66, 7.25], [-10.11, 3.5, 9.22], [-10.11, 5.83, 11.17], [-8.08, 4.67, 11.8], [-10.11, 5.83, 13.58], [-8.08, 4.67, 14.22], [-10.11, 3.5, 16.16], [-10.11, 5.83, 18.1], [-8.08, 4.67, 18.74], [-10.11, 5.83, 20.52], [-8.08, 4.67, 21.16], [-10.12, 3.5, 23.12], [-10.04, 5.83, 25.03], [-8.02, 4.74, 25.56], [-4.05, 2.33, 6.68], [-2.03, 1.16, 7.25], [-4.05, 0.0, 9.22], [-4.05, 2.33, 11.17], [-2.02, 1.17, 11.8], [-4.04, 2.33, 13.58], [-2.02, 1.17, 14.22], [-4.04, 0.0, 16.16], [-4.04, 2.33, 18.1], [-2.02, 1.17, 18.74], [-4.04, 2.33, 20.52], [-2.03, 1.17, 21.14], [-4.08, 0.03, 23.09], [-4.06, 2.33, 25.11], [-1.94, 1.2, 25.57], [-6.07, 5.83, 6.68], [-4.05, 4.66, 7.25], [-6.07, 3.5, 9.22], [-6.07, 5.83, 11.17], [-4.04, 4.67, 11.8], [-6.06, 5.83, 13.58], [-4.04, 4.67, 14.22], [-6.06, 3.5, 16.16], [-6.06, 5.83, 18.1], [-4.04, 4.67, 18.74], [-6.06, 5.83, 20.52], [-4.05, 4.66, 21.16], [-6.07, 3.5, 23.09], [-6.05, 5.86, 25.17], [-4.04, 4.59, 25.52], [-0.01, 2.33, 6.68], [-10.11, 1.16, 7.25], [-0.0, 0.0, 9.22], [-0.01, 2.33, 11.17], [-10.11, 1.17, 11.8], [-0.0, 2.33, 13.58], [-10.11, 1.17, 14.22], [0.0, 0.0, 16.16], [-0.0, 2.33, 18.1], [-10.11, 1.17, 18.74], [-0.0, 2.33, 20.52], [-10.1, 1.16, 21.15], [-12.12, 6.99, 23.08], [-12.1, 2.26, 25.03], [-10.11, 1.04, 25.58], [-2.03, 5.83, 6.68], [-0.01, 4.66, 7.25], [-2.03, 3.5, 9.22], [-2.03, 5.83, 11.17], [-0.0, 4.67, 11.8], [-2.02, 5.83, 13.58], [-0.0, 4.67, 14.22], [-2.02, 3.5, 16.16], [-2.02, 5.83, 18.1], [-0.0, 4.67, 18.74], [-2.02, 5.83, 20.52], [-0.0, 4.66, 21.15], [-2.0, 3.49, 23.08], [-2.11, 5.88, 24.94], [-0.15, 4.72, 25.77], [-6.56, 4.73, 49.32], [-3.58, 3.27, 49.28], [-9.54, 6.18, 49.28], [-3.42, 1.41, 47.39], [-9.69, 1.03, 47.38], [-5.44, 6.67, 47.15], [-1.46, 6.65, 47.39], [-7.66, 2.77, 47.16], [-11.64, 2.79, 47.37], [-3.39, 4.88, 47.15], [-9.71, 4.55, 47.14], [-3.48, 3.0, 45.28], [-9.62, 6.44, 45.28], [-6.55, 1.22, 44.4], [-0.49, 1.22, 44.41], [-3.54, 6.6, 43.52], [-9.58, 2.85, 43.52], [-3.52, 4.7, 41.67], [-9.59, 4.73, 41.67], [-5.56, 2.98, 41.55], [-1.49, 2.96, 41.55], [-7.55, 6.46, 41.55], [-11.62, 6.48, 41.54], [-3.53, 1.23, 41.42], [-9.58, 1.2, 41.42], [-3.51, 6.35, 39.57], [-9.6, 3.09, 39.57], [-6.55, 4.72, 38.68], [-0.49, 4.72, 38.69], [-3.54, 3.1, 37.8], [-9.58, 6.35, 37.8], [-3.52, 1.2, 35.95], [-9.59, 1.23, 35.95], [-5.56, 6.48, 35.82], [-1.49, 6.46, 35.83], [-7.55, 2.96, 35.83], [-11.62, 2.98, 35.82], [-3.53, 4.73, 35.7], [-9.58, 4.7, 35.7], [-3.51, 2.85, 33.85], [-9.6, 6.6, 33.85], [-6.55, 1.22, 32.96], [-0.49, 1.22, 32.97], [-3.61, 6.44, 32.08], [-9.48, 2.99, 32.06], [-3.71, 4.54, 30.23], [-9.41, 4.87, 30.19], [-5.62, 2.79, 29.87], [-1.63, 2.8, 30.26], [-7.48, 6.62, 29.87], [-11.47, 6.64, 30.29], [-3.63, 1.08, 30.0], [-9.46, 1.33, 30.02], [-3.55, 6.26, 28.1], [-9.72, 3.16, 28.1], [-0.5, 4.75, 28.08]], "relaxed_positions_A": [[-8.09, 2.33, 6.68], [-6.07, 1.16, 7.25], [-8.09, 0.0, 9.22], [-8.09, 2.33, 11.17], [-6.06, 1.17, 11.8], [-8.08, 2.33, 13.58], [-6.06, 1.17, 14.22], [-8.08, 0.0, 16.16], [-8.08, 2.33, 18.1], [-6.06, 1.17, 18.74], [-8.08, 2.33, 20.52], [-6.07, 1.17, 21.16], [-8.08, 0.01, 23.1], [-8.07, 2.35, 25.11], [-6.09, 1.2, 25.58], [-10.11, 5.83, 6.68], [-8.09, 4.66, 7.25], [-10.11, 3.5, 9.22], [-10.11, 5.83, 11.17], [-8.08, 4.67, 11.8], [-10.11, 5.83, 13.58], [-8.08, 4.67, 14.22], [-10.11, 3.5, 16.16], [-10.11, 5.83, 18.1], [-8.08, 4.67, 18.74], [-10.11, 5.83, 20.52], [-8.08, 4.67, 21.16], [-10.12, 3.5, 23.11], [-10.05, 5.84, 25.0], [-8.05, 4.74, 25.54], [-4.05, 2.33, 6.68], [-2.03, 1.16, 7.25], [-4.05, 0.0, 9.22], [-4.05, 2.33, 11.17], [-2.02, 1.17, 11.8], [-4.04, 2.33, 13.58], [-2.02, 1.17, 14.22], [-4.04, 0.0, 16.16], [-4.04, 2.33, 18.1], [-2.02, 1.17, 18.74], [-4.04, 2.33, 20.52], [-2.02, 1.17, 21.14], [-4.07, 0.01, 23.08], [-4.06, 2.34, 25.04], [-1.97, 1.19, 25.54], [-6.07, 5.83, 6.68], [-4.05, 4.66, 7.25], [-6.07, 3.5, 9.22], [-6.07, 5.83, 11.17], [-4.04, 4.67, 11.8], [-6.06, 5.83, 13.58], [-4.04, 4.67, 14.22], [-6.06, 3.5, 16.16], [-6.06, 5.83, 18.1], [-4.04, 4.67, 18.74], [-6.06, 5.83, 20.52], [-4.05, 4.66, 21.15], [-6.07, 3.5, 23.1], [-6.06, 5.86, 25.11], [-4.02, 4.6, 25.49], [-0.01, 2.33, 6.68], [-10.11, 1.16, 7.25], [-0.0, 0.0, 9.22], [-0.01, 2.33, 11.17], [-10.11, 1.17, 11.8], [0.0, 2.33, 13.58], [-10.11, 1.17, 14.22], [0.0, 0.0, 16.16], [0.0, 2.33, 18.1], [-10.11, 1.17, 18.74], [0.0, 2.33, 20.52], [-10.1, 1.16, 21.15], [-12.12, 6.98, 23.08], [-12.12, 2.26, 25.0], [-10.13, 1.07, 25.55], [-2.03, 5.83, 6.68], [-0.01, 4.66, 7.25], [-2.03, 3.5, 9.22], [-2.03, 5.83, 11.17], [0.0, 4.67, 11.8], [-2.02, 5.83, 13.58], [0.0, 4.67, 14.22], [-2.02, 3.5, 16.16], [-2.02, 5.83, 18.1], [0.0, 4.67, 18.74], [-2.02, 5.83, 20.52], [0.0, 4.66, 21.14], [-1.99, 3.5, 23.08], [-2.1, 5.87, 24.93], [-0.12, 4.7, 25.81], [-6.55, 4.73, 49.44], [-3.58, 3.26, 49.4], [-9.53, 6.17, 49.4], [-3.41, 1.41, 47.51], [-9.68, 1.03, 47.51], [-5.44, 6.66, 47.27], [-1.45, 6.65, 47.51], [-7.65, 2.77, 47.28], [-11.64, 2.79, 47.5], [-3.38, 4.88, 47.27], [-9.71, 4.55, 47.27], [-3.47, 3.0, 45.4], [-9.62, 6.44, 45.4], [-6.55, 1.22, 44.53], [-0.48, 1.21, 44.53], [-3.53, 6.6, 43.65], [-9.57, 2.84, 43.65], [-3.51, 4.7, 41.79], [-9.58, 4.73, 41.79], [-5.55, 2.98, 41.67], [-1.48, 2.96, 41.67], [-7.54, 6.46, 41.67], [-11.61, 6.48, 41.67], [-3.52, 1.23, 41.54], [-9.57, 1.2, 41.54], [-3.51, 6.34, 39.69], [-9.59, 3.09, 39.69], [-6.55, 4.72, 38.81], [-0.48, 4.71, 38.81], [-3.53, 3.09, 37.93], [-9.57, 6.34, 37.93], [-3.51, 1.2, 36.07], [-9.58, 1.23, 36.07], [-5.55, 6.48, 35.95], [-1.48, 6.46, 35.95], [-7.54, 2.96, 35.95], [-11.61, 2.98, 35.95], [-3.52, 4.73, 35.82], [-9.57, 4.7, 35.82], [-3.51, 2.84, 33.97], [-9.59, 6.59, 33.97], [-6.55, 1.22, 33.09], [-0.48, 1.21, 33.09], [-3.59, 6.46, 32.2], [-9.5, 2.97, 32.21], [-3.68, 4.59, 30.32], [-9.41, 4.83, 30.32], [-5.59, 2.82, 30.03], [-1.63, 2.82, 30.35], [-7.51, 6.6, 30.02], [-11.46, 6.6, 30.37], [-3.62, 1.08, 30.11], [-9.48, 1.33, 30.13], [-3.52, 6.27, 28.22], [-9.66, 3.15, 28.23], [-0.46, 4.73, 28.11]], "largest_force_eV_per_A": 0.052}, "notes_on_the_results": {"warnings": ["SrGa₂Te₄'s bare levels, and so the dipole, are those of its partly filled plane, and may be far from a real surface's. So may the line-up, where the crystals hardly bond."]}, "run_times": ["structure search with the learned potential PET-MAD and D3 (146 atoms): 238 s on 16 vCPUs (AMD EPYC).", "r²SCAN+rVV10 potentials and edges of a bulk crystal in our DFT code, 2 runs (5 to 14 atoms): 5 to 12 s each on 16 vCPUs (AMD EPYC, Intel Xeon).", "HSE06 band edges of a bulk crystal in our DFT code, 2 runs (5 to 14 atoms): 8 to 17 s each on 16 vCPUs (AMD EPYC).", "r²SCAN+rVV10 relaxation of a slab in our DFT code, 3 runs (56 to 146 atoms): 44 to 633 s each on 16 vCPUs (AMD EPYC, Intel Xeon).", "r²SCAN+rVV10 single point of a slab in our DFT code, 3 runs (56 to 146 atoms): 60 to 300 s each on 16 vCPUs (AMD EPYC)."]}